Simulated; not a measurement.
{"material": "Fm-3m NaH(100) on Pmc2₁ AlGaN₂(100) [wurtzite (11-20)]", "family": "junctions of semiconductors and insulators", "design": {"substrate": "AlGaN2", "film": "NaH", "fit": 1}, "method": "One abrupt interface between two stoichiometric slabs in vacuum, at 0 K, with the film strained to the substrate. Indices are on the axes of each space group's standard setting. Each crystal was relaxed beforehand in r²SCAN+rVV10 in VASP. The learned potential PET-MAD ranked its faces and endings, and with D3 chose the arrangement, and but for magnetic metals and some other magnets set the film's thinning and inner displacements and each slab's far face, which DFT holds as they are. r²SCAN+rVV10 in our DFT code (PAW, 480 eV, dipole correction) relaxed up to 6 Å on each side of the interface, and the same atoms of each slab alone, for up to three pairs of endings. The values are those of the pair with the highest work of separation less the cost of its two cuts, which is the potential's less what the bare slabs gain in DFT. Band edges are those of the unstrained bulk crystals in HSE06, plus any spin–orbit shift from r²SCAN in VASP, lined up by the atoms' potentials in each slab's middle, and followed to the interface along any field there.", "check_against_measurements": {"summary": "The valence offsets were compared with published measurements on 103 pairs, whatever face was measured, and the conduction offsets on 40, many of them derived from measured gaps. They were 0.91 and 0.93 eV off (root mean square). Half of the valence offsets were within 0.38 eV, but 19 missed by over 1 eV, and the worst by 3.9 eV. Sorted afterwards, those with a face that is said to be made neutral by a partly filled plane, or with a warning of a field, did no better than predicting no change, and those with a gap of over 6 eV were about 1.2 eV off. The work and the dipole are unchecked. About a fifth of the library was added after this comparison: most of its magnets, ordered alloys and semimetals, every crystal of over 24 atoms, and those with Pr, Nd or a noble gas.", "properties": {"valence offset": {"bar": "missed, with a mean error in a change of 0.92 eV, against a bar of 0.35 and 1.76 for predicting no change", "least_change_taken_as_resolved": "0.95 eV"}, "conduction offset": {"bar": "missed, with a mean error in a change of 0.70 eV, against a bar of 0.35 and 1.42 for predicting no change", "least_change_taken_as_resolved": "0.95 eV"}}}, "known_limit": "Our DFT code often warns that a k-mesh, which is shifted off Γ, lacks the crystal's symmetry. For 107 bulk crystals with that warning, the HSE06 gaps were within 0.1 eV of VASP's. Its effect on the slabs is untested.", "warnings": ["Under this face, AlGaN₂'s ordered cell has planes with unlike shares of Ga and Al, where a random alloy's are alike. So its bare levels and the values belong to this ordering and ending, and needn't be the alloy's.", "AlGaN₂ is a small ordered cell, which stands for a crystal whose mixed atoms are usually disordered. Its gap and band edges may differ from a random one's by a few tenths of an eV.", "Nothing tests how far the two crystals would react in time, or whether this interface could be grown. Other faces, endings or oxygen contents can give very different values."], "caution": "Some of these results are doubtful; see the notes after them.", "substrate": {"formula": "AlGaN2", "space_group": "Pmc2_1", "lattice_lengths_A": [3.141, 5.435, 5.088], "face": "(100)", "cells_in_the_ending": 1, "outer_planes_before_relaxing": "Al₂N₂, Ga₂N₂ at 1.6 Å", "on_the_relaxed_bare_face": "each element's outermost atom lies at a depth of 0.0 Å for N, 0.2 Å for Al and 1.5 Å for Ga", "hse06_gap_eV": 4.39, "r2scan_rvv10_gap_without_spin_orbit_coupling_eV": 3.55, "spin_orbit_coupling_included": true, "bare_ionisation_energy_eV": 6.69, "bare_electron_affinity_eV": 2.3}, "film": {"formula": "NaH", "space_group": "Fm-3m", "lattice_lengths_A": [4.759, 4.759, 4.759], "face": "(100)", "cells_in_the_ending": 1, "outer_planes_before_relaxing": "NaH, NaH at 2.4 Å", "on_the_relaxed_bare_face": "each element's outermost atom lies at a depth of 0.0 Å for H and 0.0 Å for Na", "note": "The lattice lengths are the unstrained crystal's, and the bare levels the strained film's.", "hse06_gap_eV": 4.9, "r2scan_rvv10_gap_without_spin_orbit_coupling_eV": 4.4, "spin_orbit_coupling_included": false, "bare_ionisation_energy_eV": 4.93, "bare_electron_affinity_eV": 0.03}, "fit": "5 cells of NaH(100) on 2 of AlGaN₂(100), with [031] along [01-1], in 55.3 Å² and 176 atoms; the film is strained by +2.1% and −4.4% in the plane and +0.4% along its normal", "values": {"valence_offset_eV": -1.64, "conduction_offset_eV": -1.13, "work_of_separation_J_per_m2": 1.11, "shortest_distance_across_A": 1.75, "interface_dipole_eV": -3.4, "alignment": "staggered (type II), with the lower conduction edge in NaH and the higher valence edge in AlGaN₂"}, "standard_errors": {}, "definitions": {"valence_offset_eV": "The film's valence edge less the substrate's.", "conduction_offset_eV": "The film's conduction edge less the substrate's.", "work_of_separation_J_per_m2": "The energy to part the interface into two relaxed slabs, with the film still strained.", "shortest_distance_across_A": "The shortest distance between an atom of the substrate and one of the film.", "interface_dipole_eV": "How far joining raises the film's levels against the substrate's, from where a common vacuum level puts them."}, "search": ["the learned potential PET-MAD, with D3's dispersion, relaxed 32 placings of 2 pairs of endings, and has a work of separation of 1.26 J/m² for this one", "AlGaN₂ ends, before relaxing and in one cell of its face, in Al₂N₂, Ga₂N₂ at 1.6 Å", "NaH ends, before relaxing and in one cell of its face, in NaH, NaH at 2.4 Å", "AlGaN₂'s indices are on its ordered cell's axes, and its (100) is the (11-20) face of its parent wurtzite"], "other_endings": ["in the same DFT with AlGaN₂ ending in Ga₂N₂, Al₂N₂ at 1.6 Å, which ranks 0.08 J/m² behind: valence offset −0.62 eV, conduction offset −0.11 eV, dipole −2.66 eV and work of separation 1.03 J/m², with a bare ionisation energy of 6.97 eV for AlGaN₂ and H–Ga nearest across (its joined cell's furthest atom, of H, moved 1.67 Å; less sure, for a rearranged joined cell)"], "bonding": "shortest distance across 1.75 Å (H–Al, the film's atom first); contacts within 1.17 times their covalent radii and 0.7 Å of both atoms' shortest: H–Al 1.8 per nm² at 1.75 Å, Na–N 10.8 per nm² at 2.22–2.63 Å, Na–Ga 1.8 per nm² at 3.03 Å", "structure": {"cell_A": [[5.088, 5.435, 0.0], [-5.088, 5.435, 0.0], [0.0, 0.0, 50.4]], "symbols": "Ga Ga N N Al Al N N Ga Ga N N Al Al N N Ga Ga N N Al Al N N Ga Ga N N Al Al N N Ga Ga N N Al Al N N Ga Ga N N Al Al N N Ga Ga N N Al Al N N Ga Ga N N Al Al N N Ga Ga N N Al Al N N Ga Ga N N Al Al N N Ga Ga N N Al Al N N Ga Ga N N Al Al N N Na H Na H Na H Na H Na H Na H Na H Na H Na H Na H Na H Na H Na H Na H Na H Na H Na H Na H Na H Na H Na H Na H Na H Na H Na H Na H Na H Na H Na H Na H Na H Na H Na H Na H Na H Na H Na H Na H Na H Na H", "substrate_atoms": 96, "positions_from_the_learned_potential_A": [[-0.12, 10.13, 7.21], [-2.66, 6.17, 7.21], [3.16, 4.48, 7.03], [0.62, 0.95, 7.03], [2.54, 3.6, 8.54], [0.0, 7.27, 8.54], [0.66, 3.59, 8.56], [-1.88, 7.28, 8.56], [-0.0, 9.96, 10.16], [-2.55, 6.34, 10.16], [3.12, 4.48, 10.14], [0.58, 0.95, 10.14], [2.54, 3.62, 11.71], [-0.0, 7.25, 11.71], [0.65, 3.58, 11.71], [-1.89, 7.29, 11.71], [-0.0, 9.95, 13.28], [-2.55, 6.35, 13.28], [3.12, 4.49, 13.28], [0.58, 0.94, 13.28], [2.54, 3.62, 14.85], [-0.0, 7.25, 14.85], [0.66, 3.58, 14.85], [-1.89, 7.29, 14.85], [-0.0, 9.95, 16.42], [-2.55, 6.35, 16.42], [3.12, 4.49, 16.42], [0.58, 0.94, 16.42], [2.54, 3.62, 17.99], [-0.0, 7.25, 17.99], [0.66, 3.58, 17.99], [-1.89, 7.29, 17.99], [0.0, 9.96, 19.56], [-2.54, 6.35, 19.57], [3.13, 4.5, 19.56], [0.59, 0.94, 19.56], [2.55, 3.62, 21.13], [0.0, 7.26, 21.12], [0.66, 3.59, 21.1], [-1.89, 7.29, 21.14], [0.03, 9.93, 22.73], [-2.54, 6.36, 22.75], [3.16, 4.48, 22.72], [0.59, 0.93, 22.72], [2.43, 3.51, 24.17], [-0.04, 7.31, 24.17], [0.63, 3.62, 24.15], [-1.89, 7.28, 24.33], [-0.12, 4.7, 7.21], [2.42, 6.17, 7.21], [-1.93, 4.48, 7.03], [0.62, 6.38, 7.03], [-2.54, 3.6, 8.54], [0.0, 1.84, 8.54], [0.66, 9.02, 8.56], [3.2, 7.28, 8.56], [-0.0, 4.53, 10.16], [2.54, 6.34, 10.16], [-1.97, 4.48, 10.14], [0.58, 6.39, 10.14], [-2.55, 3.62, 11.71], [-0.0, 1.82, 11.71], [0.65, 9.02, 11.71], [3.19, 7.29, 11.71], [-0.0, 4.52, 13.28], [2.54, 6.35, 13.28], [-1.96, 4.49, 13.28], [0.58, 6.38, 13.28], [-2.54, 3.62, 14.85], [-0.0, 1.82, 14.85], [0.66, 9.02, 14.85], [3.2, 7.29, 14.85], [-0.0, 4.52, 16.42], [2.54, 6.35, 16.42], [-1.96, 4.49, 16.42], [0.58, 6.38, 16.42], [-2.54, 3.62, 17.99], [-0.0, 1.82, 17.99], [0.66, 9.02, 17.99], [3.2, 7.29, 17.99], [0.0, 4.52, 19.55], [2.55, 6.35, 19.57], [-1.96, 4.5, 19.55], [0.59, 6.38, 19.56], [-2.54, 3.62, 21.11], [0.01, 1.81, 21.14], [0.66, 9.02, 21.12], [3.2, 7.28, 21.14], [-0.0, 4.55, 22.67], [2.56, 6.33, 22.75], [-1.96, 4.51, 22.66], [0.59, 6.38, 22.68], [-2.54, 3.5, 24.12], [-0.07, 1.97, 24.16], [0.69, 9.01, 24.28], [3.19, 7.22, 24.3], [1.69, 1.88, 43.36], [0.67, 4.06, 43.37], [-2.37, 5.14, 40.98], [1.7, 1.89, 40.97], [1.69, 1.88, 38.6], [-1.36, 8.4, 38.6], [0.67, 4.05, 36.21], [1.69, 1.88, 36.21], [1.69, 1.88, 33.82], [-0.35, 0.79, 33.82], [0.67, 4.05, 31.43], [1.69, 1.88, 31.43], [1.61, 1.82, 29.07], [0.64, 4.08, 28.73], [0.3, 4.4, 26.21], [0.42, 1.5, 25.76], [-0.35, 6.23, 43.36], [-1.37, 8.41, 43.37], [0.68, 4.06, 40.98], [-0.34, 6.24, 40.97], [-0.35, 6.23, 38.6], [1.69, 7.31, 38.6], [-1.36, 8.4, 36.21], [-0.35, 6.23, 36.21], [-0.35, 6.23, 33.82], [-2.38, 5.14, 33.82], [-1.36, 8.4, 31.43], [-0.35, 6.23, 31.43], [-0.31, 6.22, 29.16], [-1.45, 8.26, 28.96], [-1.08, 8.12, 26.65], [0.32, 6.58, 25.75], [0.67, 9.49, 43.36], [-0.35, 0.8, 43.37], [1.7, 7.32, 40.98], [0.68, 9.5, 40.97], [0.67, 9.49, 38.6], [-2.38, 5.14, 38.6], [-0.35, 0.79, 36.21], [0.67, 9.49, 36.21], [0.67, 9.49, 33.82], [-1.36, 8.4, 33.82], [-0.35, 0.79, 31.43], [0.67, 9.49, 31.43], [0.71, 9.58, 29.09], [-0.4, 0.87, 29.17], [4.47, 5.16, 25.59], [0.54, 9.51, 27.09], [-1.36, 2.96, 43.36], [-2.38, 5.14, 43.37], [-0.34, 0.8, 40.98], [-1.36, 2.97, 40.97], [-1.36, 2.96, 38.6], [0.67, 4.05, 38.6], [-2.38, 5.14, 36.21], [-1.36, 2.96, 36.21], [-1.36, 2.96, 33.82], [1.69, 7.31, 33.82], [-2.38, 5.14, 31.43], [-1.36, 2.96, 31.43], [-1.36, 2.99, 29.12], [-2.31, 5.21, 29.04], [-2.95, 5.8, 25.87], [-1.91, 4.08, 25.65], [2.71, 5.14, 43.36], [1.69, 7.32, 43.37], [-1.36, 8.41, 40.98], [2.71, 5.15, 40.97], [2.71, 5.14, 38.6], [-0.35, 0.79, 38.6], [1.69, 7.31, 36.21], [2.71, 5.14, 36.21], [2.71, 5.14, 33.82], [0.67, 4.05, 33.82], [1.69, 7.31, 31.43], [2.71, 5.14, 31.43], [2.78, 5.1, 29.0], [1.75, 7.24, 28.86], [1.99, 7.72, 26.44], [2.68, 4.18, 25.8]], "relaxed_positions_A": [[-0.12, 10.13, 7.21], [-2.66, 6.17, 7.21], [3.16, 4.48, 7.03], [0.62, 0.95, 7.03], [2.54, 3.6, 8.54], [0.0, 7.27, 8.54], [0.66, 3.59, 8.56], [-1.88, 7.28, 8.56], [-0.0, 9.96, 10.16], [-2.55, 6.34, 10.16], [3.12, 4.48, 10.14], [0.58, 0.95, 10.14], [2.54, 3.62, 11.71], [-0.0, 7.25, 11.71], [0.65, 3.58, 11.71], [-1.89, 7.29, 11.71], [-0.0, 9.95, 13.28], [-2.55, 6.35, 13.28], [3.12, 4.49, 13.28], [0.58, 0.94, 13.28], [2.54, 3.62, 14.85], [-0.0, 7.25, 14.85], [0.66, 3.58, 14.85], [-1.89, 7.29, 14.85], [-0.0, 9.95, 16.42], [-2.55, 6.35, 16.42], [3.12, 4.49, 16.42], [0.58, 0.94, 16.42], [2.54, 3.62, 17.99], [-0.0, 7.25, 17.99], [0.66, 3.58, 17.99], [-1.89, 7.29, 17.99], [-0.0, 9.96, 19.56], [-2.55, 6.35, 19.57], [3.13, 4.5, 19.57], [0.58, 0.94, 19.57], [2.55, 3.62, 21.14], [-0.0, 7.26, 21.12], [0.66, 3.59, 21.11], [-1.89, 7.28, 21.15], [0.03, 9.93, 22.74], [-2.54, 6.36, 22.75], [3.15, 4.48, 22.74], [0.58, 0.93, 22.74], [2.42, 3.5, 24.17], [-0.05, 7.32, 24.18], [0.63, 3.63, 24.16], [-1.89, 7.28, 24.34], [-0.12, 4.7, 7.21], [2.42, 6.17, 7.21], [-1.93, 4.48, 7.03], [0.62, 6.38, 7.03], [-2.54, 3.6, 8.54], [0.0, 1.84, 8.54], [0.66, 9.02, 8.56], [3.2, 7.28, 8.56], [-0.0, 4.53, 10.16], [2.54, 6.34, 10.16], [-1.97, 4.48, 10.14], [0.58, 6.39, 10.14], [-2.55, 3.62, 11.71], [-0.0, 1.82, 11.71], [0.65, 9.02, 11.71], [3.19, 7.29, 11.71], [-0.0, 4.52, 13.28], [2.54, 6.35, 13.28], [-1.96, 4.49, 13.28], [0.58, 6.38, 13.28], [-2.54, 3.62, 14.85], [-0.0, 1.82, 14.85], [0.66, 9.02, 14.85], [3.2, 7.29, 14.85], [-0.0, 4.52, 16.42], [2.54, 6.35, 16.42], [-1.96, 4.49, 16.42], [0.58, 6.38, 16.42], [-2.54, 3.62, 17.99], [-0.0, 1.82, 17.99], [0.66, 9.02, 17.99], [3.2, 7.29, 17.99], [-0.0, 4.52, 19.55], [2.55, 6.35, 19.57], [-1.96, 4.5, 19.56], [0.58, 6.38, 19.56], [-2.55, 3.62, 21.11], [0.0, 1.81, 21.14], [0.65, 9.02, 21.13], [3.2, 7.28, 21.15], [-0.01, 4.55, 22.67], [2.54, 6.33, 22.75], [-1.97, 4.51, 22.68], [0.58, 6.39, 22.69], [-2.54, 3.49, 24.13], [-0.08, 1.99, 24.17], [0.7, 9.02, 24.31], [3.19, 7.21, 24.32], [1.69, 1.87, 43.46], [0.67, 4.05, 43.47], [-2.37, 5.14, 41.08], [1.7, 1.88, 41.07], [1.69, 1.87, 38.7], [-1.36, 8.39, 38.7], [0.68, 4.05, 36.31], [1.69, 1.87, 36.31], [1.69, 1.87, 33.92], [-0.34, 0.78, 33.92], [0.68, 4.05, 31.53], [1.69, 1.87, 31.53], [1.6, 1.81, 29.1], [0.66, 4.08, 28.86], [0.3, 4.4, 26.21], [0.4, 1.54, 25.8], [-0.34, 6.22, 43.46], [-1.36, 8.4, 43.47], [0.68, 4.05, 41.08], [-0.33, 6.23, 41.07], [-0.34, 6.22, 38.7], [1.69, 7.31, 38.7], [-1.36, 8.39, 36.31], [-0.34, 6.22, 36.31], [-0.34, 6.22, 33.92], [-2.38, 5.13, 33.92], [-1.36, 8.39, 31.53], [-0.34, 6.22, 31.53], [-0.31, 6.21, 29.18], [-1.44, 8.26, 29.05], [-1.09, 8.12, 26.65], [0.31, 6.58, 25.8], [0.68, 9.48, 43.46], [-0.34, 0.79, 43.47], [1.7, 7.31, 41.08], [0.68, 9.49, 41.07], [0.68, 9.48, 38.7], [-2.38, 5.13, 38.7], [-0.34, 0.78, 36.31], [0.68, 9.48, 36.31], [0.68, 9.48, 33.92], [-1.36, 8.39, 33.92], [-0.34, 0.78, 31.53], [0.68, 9.48, 31.53], [0.7, 9.57, 29.16], [-0.4, 0.87, 29.29], [4.37, 5.22, 25.58], [0.49, 9.59, 27.14], [-1.36, 2.96, 43.46], [-2.38, 5.14, 43.47], [-0.33, 0.79, 41.08], [-1.35, 2.97, 41.07], [-1.36, 2.96, 38.7], [0.68, 4.05, 38.7], [-2.38, 5.13, 36.31], [-1.36, 2.96, 36.31], [-1.36, 2.96, 33.92], [1.69, 7.31, 33.92], [-2.38, 5.13, 31.53], [-1.36, 2.96, 31.53], [-1.36, 2.99, 29.16], [-2.31, 5.17, 29.2], [-3.04, 5.74, 25.81], [-1.91, 4.07, 25.69], [2.71, 5.13, 43.46], [1.69, 7.31, 43.47], [-1.35, 8.4, 41.08], [2.72, 5.14, 41.07], [2.71, 5.13, 38.7], [-0.34, 0.78, 38.7], [1.69, 7.31, 36.31], [2.71, 5.13, 36.31], [2.71, 5.13, 33.92], [0.68, 4.05, 33.92], [1.69, 7.31, 31.53], [2.71, 5.13, 31.53], [2.79, 5.09, 28.97], [1.75, 7.26, 28.96], [1.96, 7.77, 26.47], [2.64, 4.17, 25.84]], "largest_force_eV_per_A": 0.027}, "notes_on_the_results": {"warnings": ["The joined cell has rearranged, moving an atom of H in NaH by 1.6 Å, and another search could end elsewhere."]}, "run_times": ["structure search with the learned potential PET-MAD and D3 (176 atoms): 623 s on 16 vCPUs (AMD EPYC).", "r²SCAN+rVV10 potentials and edges of a bulk crystal in our DFT code, 2 runs (2 to 8 atoms): 5 s each on 16 vCPUs (AMD EPYC).", "HSE06 band edges of a bulk crystal in our DFT code, 2 runs (2 to 8 atoms): 4 to 7 s each on 16 vCPUs (AMD EPYC).", "r²SCAN+rVV10 relaxation of a slab in our DFT code, 5 runs (80 to 176 atoms): 17 to 148 s each on 16 vCPUs (AMD EPYC, Intel Xeon).", "r²SCAN+rVV10 single point of a slab in our DFT code, 5 runs (80 to 176 atoms): 29 to 231 s each on 16 vCPUs (AMD EPYC)."]}